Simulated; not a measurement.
{"formula": "Rb6Si2OS6", "space_group": "P2_1/c", "property": "orbital make-up of the electronic states", "method": {"name": "r²SCAN+rVV10, with Löwdin's projections of the states", "program": "our DFT code", "known_error": "In our tests on 61 crystals, our DFT code and VASP agreed within 0.05 eV on a centre and 1 point on a share nine times in ten, but another choice of orbitals often changes a share by 10 to 60% of itself, and typically moves a centre by 0.1 eV, or by 0.3 for an early metal's d and 0.7 for a metal's p."}, "notes": ["Our DFT code projects the states on free atoms' orbitals, made orthogonal by Löwdin's method, and our own script averages over energy, so counts and shares are approximate.", "A shell's centre is the mean energy of the middle 80% of its filled states, over all its element's atoms, and its marks are the means around their 10% and 90% points. Its count includes its share of the bonds, so a formally empty shell has one too.", "Energies are from the valence-band top, and states are counted down to −12 eV, or −17 for Rb 4p. A shell may have gaps between its marks, so its centre is a mean and needn't be a level. Weight in a distant band can pull a mark far out, and the centre too.", "The shares of the highest filled and the lowest empty state are means over any states that are degenerate with them. Those within 0.3 eV can differ, since a flatter band nearby can outweigh that state.", "These states are calculated without spin–orbit coupling, which would split Rb 4p.", "The remaining notes are on the crystal's structure and ground state.", "The gap in r²SCAN+rVV10 is typically 20 to 30% too narrow, by our tests."], "caution": "Some of these results are doubtful; see the notes after them.", "values": {"filled_shells": {"Rb 4p": {"electrons_per_atom": 6.0, "centre_eV": -10.13, "lower_mark_eV": -10.5, "upper_mark_eV": -9.9}, "Si 3p": {"electrons_per_atom": 1.9, "centre_eV": -6.06, "lower_mark_eV": -11.5, "upper_mark_eV": -1.9}, "O 2p": {"electrons_per_atom": 5.1, "centre_eV": -4.36, "lower_mark_eV": -8.3, "upper_mark_eV": -1.3}, "S 3p": {"electrons_per_atom": 5.0, "centre_eV": -1.11, "lower_mark_eV": -3.7, "upper_mark_eV": -0.1}}, "shares_within_0.3_eV_of_the_valence_band_top_percent": {"S 3p": 94, "O 2p": 3, "the rest": 4}, "shares_within_0.3_eV_of_the_conduction_band_bottom_percent": {"S 3p": 4, "Si 3p": 1, "the rest": 94}, "shares_of_the_highest_filled_state_percent": {"S 3p": 97, "the rest": 2}, "shares_of_the_lowest_empty_state_percent": {"S 3p": 2, "Si 3p": 1, "the rest": 97}}, "structure": {"cell": {"a": 8.859, "b": 11.994, "c": 8.605, "beta": 111.19}, "sites": [["Rb", "4e", 0.0519, 0.2203, 0.696], ["Rb", "4e", 0.2677, 0.5611, 0.2759], ["Rb", "4e", 0.4962, 0.1707, 0.4919], ["Si", "4e", 0.1801, 0.5103, 0.6458], ["O", "2a", 0, 0, 0], ["S", "4e", 0.1583, 0.021, 0.38], ["S", "4e", 0.2553, 0.6762, 0.6273], ["S", "4e", 0.325, 0.113, 0.0896]], "relaxed_in": "r²SCAN+rVV10", "starting_structure": "a guess, made by putting other elements into another crystal's structure, and relaxing or resizing it with learned potentials"}, "ground_state": {"method": "r²SCAN+rVV10", "program": "our DFT code", "energy_above_hull_meV_per_atom": 0, "magnetic_order": "none"}, "notes_on_the_results": {"notes": ["What a shell has below the lowest energy that is counted, as in the 2s bands of N, O and F, is left out, so its count can be short. That limit may run through a band here, so the marks and centres of Si 3p may depend on it.", "The highest energy at which Rb 4p holds most of the states is −9.80 eV, and the next band begins 1.45 eV above that.", "The rest of the states lies in shells that aren't named, such as most elements' outer s, or in no orbital, as between the atoms. At the conduction-band bottom it is so large that the named shells are a poor description. Most metals' empty p shells aren't projected on, so their neighbours' counts and shares take in part of that weight."]}, "run_times": {"this_property": ["Our DFT code, r²SCAN+rVV10 single point with density of states (30 atoms, 3×3×3 k-mesh, 245-point k-mesh for the density of states): 2.8 min on 16 vCPUs (Intel Xeon)."]}}